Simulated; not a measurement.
{"formula": "Ra2LaRuO6", "space_group": "Fm-3m", "property": "orbital make-up of the electronic states", "method": {"name": "r²SCAN, with Löwdin's projections of the states", "program": "our DFT code", "known_error": "In our tests on 61 crystals, our DFT code and VASP agreed within 0.05 eV on a centre and 1 point on a share nine times in ten, but another choice of orbitals often changes a share by 10 to 60% of itself, and typically moves a centre by 0.1 eV, or by 0.3 for an early metal's d and 0.7 for a metal's p."}, "notes": ["Our DFT code projects the states on free atoms' orbitals, made orthogonal by Löwdin's method, and our own script averages over energy, so counts and shares are approximate.", "A shell's centre is the mean energy of the middle 80% of its filled states, over all its element's atoms, and its marks are the means around their 10% and 90% points. Its count includes its share of the bonds, so a formally empty shell has one too.", "What a shell has below the lowest energy that is counted, as in the 2s bands of N, O and F, is left out, so its count can be short.", "Energies are from the valence-band top, and states are counted down to −12 eV. A shell may have gaps between its marks, so its centre is a mean and needn't be a level. Weight in a distant band can pull a mark far out, and the centre too.", "The shares of the highest filled and the lowest empty state are means over any states that are degenerate with them. Those within 0.3 eV can differ, since a flatter band nearby can outweigh that state.", "The rest of the states lies in shells that aren't named, such as most elements' outer s, or in no orbital, as between the atoms. Most metals' empty p shells aren't projected on, so their neighbours' counts and shares take in part of that weight.", "The empty d shell of Ra is projected on for the shares, and not for the counts.", "The d shells of Ra and La are wide enough to take in part of the neighbours' states, so their weight in the filled states can be too high.", "The f shell of La is empty in the free atom, so its count is mixed in from other states, and its weight in the filled states depends much on the projection.", "The values leave out spin–orbit coupling.", "The remaining notes are on the crystal's structure and ground state.", "Nearly all the compounds of Ra from which the hull is built are copies of like elements' compounds, so a missing competing phase is likelier than usual.", "The magnetic orders were compared without spin–orbit coupling, which is strong on Ru, and can change which is lowest.", "r²SCAN can choose the wrong magnetic order, or give one to a crystal that really has none."], "caution": "The crystal's structure or ground state is in some doubt; see the notes after the results.", "structure": {"cell": {"a": 8.648}, "sites": [["Ra", "8c", 0.25, 0.25, 0.25], ["La", "4a", 0, 0, 0], ["Ru", "4b", 0.5, 0.5, 0.5], ["O", "24e", 0.273, 0, 0]], "relaxed_in": "r²SCAN", "starting_structure": "a guess, made by putting other elements into another crystal's structure, with its cell estimated from like compounds, by learned potentials and a fit to DFT's volumes"}, "values": {"filled_shells": {"La 5d": {"electrons_per_atom": 1.4, "centre_eV": -3.1, "lower_mark_eV": -7.7, "upper_mark_eV": -1.2}, "La 4f": {"electrons_per_atom": 0.3, "centre_eV": -2.0, "lower_mark_eV": -4.4, "upper_mark_eV": -0.8}, "Ru 4d": {"electrons_per_atom": 5.5, "centre_eV": -4.01, "lower_mark_eV": -5.3, "upper_mark_eV": -0.3}, "O 2p": {"electrons_per_atom": 5.0, "centre_eV": -2.33, "lower_mark_eV": -4.7, "upper_mark_eV": -0.9}}, "shares_within_0.3_eV_of_the_valence_band_top_percent": {"O 2p": 52, "Ru 4d": 38, "Ra 6d": 3, "La 5d": 2, "La 4f": 1, "the rest": 4}, "shares_within_0.3_eV_of_the_conduction_band_bottom_percent": {"Ru 4d": 63, "O 2p": 19, "La 5d": 11, "Ra 6d": 4, "La 4f": 1, "the rest": 3}, "shares_of_the_highest_filled_state_percent": {"O 2p": 56, "Ru 4d": 39, "Ra 6d": 3, "the rest": 2}, "shares_of_the_lowest_empty_state_percent": {"Ru 4d": 64, "La 5d": 15, "O 2p": 14, "Ra 6d": 5, "the rest": 3}}, "ground_state": {"method": "r²SCAN", "program": "our DFT code", "energy_above_hull_meV_per_atom": 0, "magnetic_order": "antiferromagnetic"}, "notes_on_the_results": {"notes": ["The remaining notes are on the crystal's structure and ground state.", "The crystal's relaxation began in space group C2/m with 10 atoms in the primitive cell, and ended within 0.03 Å of the higher symmetry of space group Fm-3m.", "Without a U, the gap in r²SCAN of a compound with moments on an open d shell can be several times too narrow."]}, "run_times": {"this_property": ["Our DFT code, r²SCAN single point with density of states, 2 runs (20 atoms, 48 k-points, 567-point k-mesh for the density of states, spin-polarised): 74 to 93 s each on 16 vCPUs (Intel Xeon).", "Of these, the runs added for the analysis of the shells (methods run: r²SCAN) used 20 vCPU-minutes.", "Of these, the runs added for the analysis of the band edges (methods run: r²SCAN) used 25 vCPU-minutes.", "A calculation may also rest on runs that weren't added for it."]}}